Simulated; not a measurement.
{"formula": "MnRh4Ga3", "space_group": "R-3m", "property": "plasma frequency and Fermi velocity", "method": {"name": "r²SCAN", "program": "The DFT code and BoltzTraP2 26.3.1", "known_error": "In our tests on 28 metals, its plasma frequencies missed the measured ones by 13% in the median and were mostly too high, most of all in the magnets Fe and FeSn, at 1.7 and 2.6 times the measured."}, "notes": ["BoltzTraP2 interpolated the bands from 213 irreducible k-points. The sums over the Fermi surface are at 300 K, without spin–orbit coupling. The plasma frequency is Drude's, unscreened. All electrons are taken to have one mean free path λ, which isn't calculated. Correlations that make electrons heavier are left out.", "These are the figures of the magnetic order that is given, and can change much with that order.", "The remaining notes are on the crystal's structure and ground state.", "r²SCAN can give a metal moments that are too large, or that the real one lacks, and can choose the wrong order."], "caution": "The crystal's structure or ground state is in some doubt; see the notes after the results.", "structure": {"cell": {"a": 4.256, "c": 20.811}, "sites": [["Mn", "3a", 0, 0, 0], ["Rh", "6c", 0, 0, 0.1275], ["Rh", "6c", 0, 0, 0.378], ["Ga", "3b", 0, 0, 0.5], ["Ga", "6c", 0, 0, 0.2535]], "relaxed_in": "r²SCAN", "starting_structure": "a guess, made by putting other elements into another crystal's structure, and relaxing or resizing it with learned potentials"}, "values": {"plasma_frequency_eV": 4.21, "rms_fermi_velocity_1e5_m_per_s": 7.44, "resistivity_times_mean_free_path_1e-16_ohm_m2": 21.8, "lowest_plasma_frequency_eV": 3.85, "highest_plasma_frequency_eV": 4.38, "resistivity_times_mean_free_path_along_best_axis_1e-16_ohm_m2": 20.5, "resistivity_times_mean_free_path_along_worst_axis_1e-16_ohm_m2": 25.1, "spin_polarisation_of_current_percent": 36}, "ground_state": {"method": "r²SCAN", "program": "dft", "energy_above_hull_meV_per_atom": 0, "magnetic_order": "ferromagnetic"}, "notes_on_the_results": {"notes": ["The plasma frequency is 4.38 eV in the ab plane and 3.85 along c, with a root mean square of 4.21.", "The resistivity times λ is 20.5 × 10⁻¹⁶ Ω m² in the ab plane and 25.1 along c, with a harmonic mean of 21.8.", "The mean plasma frequency is 3.47 eV for the majority spin and 2.39 eV for the minority spin, which add in squares. In these sums the two spins have 0.09 and 0.08 states per eV and atom, with root-mean-square velocities of 8.44 and 6.13 × 10⁵ m/s. With one relaxation time, the current's spin polarisation is 36%, in favour of the majority spin.", "The remaining notes are on the crystal's structure and ground state.", "Learned potentials relaxed some other structures of this formula and put them higher, and DFT didn't calculate them, so one may still be lower."]}, "run_times": {"this_property": ["r²SCAN single point with band energies, 3 runs (8 atoms, 864 k-points, spin-polarised): from 13 s (bands at 98 k-points) to 20 s (bands at 213 k-points) on 16 vCPUs (AMD EPYC), summing to 46 s.", "BoltzTraP2, band interpolation and Boltzmann transport, 2 runs (8 atoms, 10 bands): 14 s (98 irreducible k-points) and 14 s (213 irreducible k-points) on 4 vCPUs (AMD EPYC).", "Together these used 14 vCPU-minutes."]}}